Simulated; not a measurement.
{"formula": "ZrCrSi", "space_group": "P4/nmm", "property": "plasma frequency and Fermi velocity", "method": {"name": "r²SCAN", "program": "The DFT code and BoltzTraP2 26.3.1", "known_error": "In our tests on 28 metals, its plasma frequencies missed the measured ones by 13% in the median and were mostly too high, most of all in the magnets Fe and FeSn, at 1.7 and 2.6 times the measured."}, "notes": ["BoltzTraP2 interpolated the bands from 270 irreducible k-points. The sums over the Fermi surface are at 300 K, without spin–orbit coupling. The plasma frequency is Drude's, unscreened. All electrons are taken to have one mean free path λ, which isn't calculated. Correlations that make electrons heavier are left out.", "These are the figures of the magnetic order that is given, and can change much with that order.", "The remaining notes are on the crystal's structure and ground state.", "r²SCAN can give a metal moments that are too large, or that the real one lacks, and can choose the wrong order.", "r²SCAN's large moments on Cr made several metals' volumes over 5% too large in our tests."], "values": {"plasma_frequency_eV": 3.29, "rms_fermi_velocity_1e5_m_per_s": 4.34, "resistivity_times_mean_free_path_1e-16_ohm_m2": 20.4, "lowest_plasma_frequency_eV": 1.86, "highest_plasma_frequency_eV": 3.81, "resistivity_times_mean_free_path_along_best_axis_1e-16_ohm_m2": 15.5, "resistivity_times_mean_free_path_along_worst_axis_1e-16_ohm_m2": 57.2}, "structure": {"origin_choice": 2, "cell": {"a": 3.753, "c": 7.061}, "sites": [["Zr", "2c", 0.25, 0.25, 0.3541], ["Cr", "2a", 0.75, 0.25, 0], ["Si", "2c", 0.25, 0.25, 0.7515]], "relaxed_in": "r²SCAN", "starting_structure": "a guess, made by putting other elements into another crystal's structure, and relaxing or resizing it with learned potentials"}, "ground_state": {"method": "r²SCAN", "program": "dft", "energy_above_hull_meV_per_atom": 0, "magnetic_order": "antiferromagnetic"}, "notes_on_the_results": {"notes": ["The plasma frequency is 3.81 eV in the ab plane and 1.86 along c, with a root mean square of 3.29. On their own k-mesh, these sums have 0.36 states per eV and atom at the Fermi level.", "The resistivity times λ is 15.5 × 10⁻¹⁶ Ω m² in the ab plane and 57.2 along c, with a harmonic mean of 20.4."]}, "run_times": {"this_property": ["r²SCAN single point with band energies, 5 runs (12 atoms, 484 k-points, spin-polarised): from 19 s (bands at 56 k-points) to 60 s (bands at 320 k-points) on 16 vCPUs (Intel Xeon), summing to 2.6 min.", "BoltzTraP2, band interpolation and Boltzmann transport, 3 runs (12 atoms, 16 bands): from 5 s (112 irreducible k-points) to 8 s (270 irreducible k-points) on 4 vCPUs (Intel Xeon), summing to 19 s.", "Together these used 43 vCPU-minutes."]}}